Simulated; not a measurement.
{"series": "Local modes of Al_Hf–H_i in polar orthorhombic HfO₂, by charge", "what_changes": "the charge", "about": "These values are gathered from the members' own records, and the series may have further members that aren't given here. A pair of members is compared in the methods that have both. The methods disagree on it if two put it in opposite orders, each by more than any stated margin, and it's otherwise too close to tell if one is within that margin. Signs are counted likewise. A percentage is null where the mean size is within the margin. Agreement between methods doesn't show that they're right.", "quantities": [{"quantity": "the harmonic wavenumber of the highest local vibrational mode of the defect's light atoms and their neighbours, in cm⁻¹", "methods_and_checks": ["Plane-wave PAW DFT in VASP, by finite displacements, in cells of 64 to 224 sites. Each method relaxes the defect itself, on one fixed lattice. A mode counts as local only outside the host's phonon bands, so a defect with none may still vibrate faster than one whose mode lies in a gap between them. Another method's value is for the mode that is highest in r²SCAN, though it may not be that method's own highest. It's r²SCAN's value times their ratio, which may be from a smaller cell or fewer k-points. A small v is a vacancy. For modes of H, r²SCAN passed a check against 43 measured lines, mostly stretches, in Si, Ge, III–V and II–VI compounds and oxides. Taking the anharmonic fundamental where one is given, it was 3.3% off on average and 12% at worst, and its changes between defects in one host were 15% off, with the right sign in all 61 that were over 3%. Ten of those stretches have only a harmonic value, which was 5% too high on average. With the same anharmonic shifts, HSE06 was about 4% off (mostly too high), PBEsol 6% (mostly too low) and RPBE 3%."], "members": [{"member": "-2", "note": "In r²SCAN it lies 100% above the host's phonon bands. The light atom with the largest share is H (98%), which is nearest to Hf at 1.97 Å and O at 2.11 Å.", "r²SCAN": 1570.0, "HSE06": 1553.0, "PBEsol": 1512.0, "RPBE": 1571.0}, {"member": "0", "note": "In r²SCAN it lies 339% above the host's phonon bands. The light atom with the largest share is H (94%), which is nearest to O at 0.98 Å and Hf at 2.45 Å.", "r²SCAN": 3455.0, "HSE06": 3544.0, "PBEsol": 3205.0, "RPBE": 3304.0}], "agreement": {"margin": 10.0, "all methods": {"on_each_member's_sign": {"agree": 2, "disagree": 0}, "on_each_pair's_order": {"agree": 1, "disagree": 0}}, "HSE06 against r²SCAN": {"on_each_member's_sign": {"agree": 2, "disagree": 0}, "on_each_pair's_order": {"agree": 1, "disagree": 0}, "mean_difference": 36.0, "mean_absolute_difference_as_percent_of_the_mean_size": 2.1, "mean_absolute_difference_in_changes_between_members_as_percent_of_their_mean_size": 5.6}, "PBEsol against r²SCAN": {"on_each_member's_sign": {"agree": 2, "disagree": 0}, "on_each_pair's_order": {"agree": 1, "disagree": 0}, "mean_difference": -154.0, "mean_absolute_difference_as_percent_of_the_mean_size": 6.1, "mean_absolute_difference_in_changes_between_members_as_percent_of_their_mean_size": 10.2}, "RPBE against r²SCAN": {"on_each_member's_sign": {"agree": 2, "disagree": 0}, "on_each_pair's_order": {"agree": 1, "disagree": 0}, "mean_difference": -75.0, "mean_absolute_difference_as_percent_of_the_mean_size": 3.0, "mean_absolute_difference_in_changes_between_members_as_percent_of_their_mean_size": 8.1}}}]}